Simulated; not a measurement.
{"series": "Adsorption of F on bare HfO₂", "what_changes": "its form and face", "about": "These values are gathered from the members' own records, and the series may have further members that aren't given here. A pair of members is compared in the methods that have both. The methods disagree on it if two put it in opposite orders, each by more than any stated margin, and it's otherwise too close to tell if one is within that margin. Signs are counted likewise. A percentage is null where the mean size is within the margin. Agreement between methods doesn't show that they're right.", "quantities": [{"quantity": "adsorption energy, in eV", "methods_and_checks": ["Plane-wave PAW DFT, with one adsorbate in a periodic slab's cell. A learned potential proposed the poses, r²SCAN+rVV10 relaxed the best, and the other functionals took its lowest structure, which they relaxed again on metals and left as it was elsewhere, so another form may be lower in them. Each value is for the lowest structure found in which the adsorbate stays whole, counted from the clean slab and the free adsorbate, and is negative for binding. A member that reacted in every start, or in effect in its lowest structure, is missing. Reactions weren't searched for and no barrier was calculated, so a member with no remark on a lower product may be only metastable too. Members can also differ in their cell, as each one's coverage shows, and unlike surfaces in their slab's thickness and in how fully they're ended."], "members": [{"member": "bare monoclinic HfO₂(-111)", "note": "0.8 per nm²; F bonded to the surface's Hf at 2.04 Å; its class is unchecked against measurements", "r²SCAN+rVV10": -3.22, "rev-vdW-DF2": -3.19, "RPBE-D3": -2.83, "HSE06-D3": -2.85, "ωB97M-V": -3.03}, {"member": "bare monoclinic HfO₂(001)", "note": "0.9 per nm²; F bonded to the surface's Hf at 2.02 Å, with 1 Hf–O bond of the slab opened; counted from a metastable form of the clean slab; its class is unchecked against measurements", "r²SCAN+rVV10": -3.87, "rev-vdW-DF2": -3.7, "RPBE-D3": -3.27, "HSE06-D3": -3.63, "ωB97M-V": -3.61}, {"member": "bare amorphous HfO₂", "note": "0.8 per nm²; F bonded to the surface's Hf at 1.91 Å; its class is unchecked against measurements", "r²SCAN+rVV10": -3.41, "rev-vdW-DF2": -3.37, "RPBE-D3": -3.04, "HSE06-D3": -3.15, "ωB97M-V": -3.14}], "agreement": {"margin": 0.05, "all methods": {"on_each_member's_sign": {"agree": 3, "disagree": 0}, "on_each_pair's_order": {"agree": 3, "disagree": 0}}, "rev-vdW-DF2 against r²SCAN+rVV10": {"on_each_member's_sign": {"agree": 3, "disagree": 0}, "on_each_pair's_order": {"agree": 3, "disagree": 0}, "mean_difference": 0.08, "mean_absolute_difference_as_percent_of_the_mean_size": 2.3, "mean_absolute_difference_in_changes_between_members_as_percent_of_their_mean_size": 21.5}, "RPBE-D3 against r²SCAN+rVV10": {"on_each_member's_sign": {"agree": 3, "disagree": 0}, "on_each_pair's_order": {"agree": 3, "disagree": 0}, "mean_difference": 0.453, "mean_absolute_difference_as_percent_of_the_mean_size": 13.0, "mean_absolute_difference_in_changes_between_members_as_percent_of_their_mean_size": 35.4}, "HSE06-D3 against r²SCAN+rVV10": {"on_each_member's_sign": {"agree": 3, "disagree": 0}, "on_each_pair's_order": {"agree": 3, "disagree": 0}, "mean_difference": 0.29, "mean_absolute_difference_as_percent_of_the_mean_size": 8.3, "mean_absolute_difference_in_changes_between_members_as_percent_of_their_mean_size": 20.0}, "ωB97M-V against r²SCAN+rVV10": {"on_each_member's_sign": {"agree": 3, "disagree": 0}, "on_each_pair's_order": {"agree": 3, "disagree": 0}, "mean_difference": 0.24, "mean_absolute_difference_as_percent_of_the_mean_size": 6.9, "mean_absolute_difference_in_changes_between_members_as_percent_of_their_mean_size": 12.3}}}]}